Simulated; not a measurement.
{"formula": "Fe5Ga", "space_group": "C2/m", "property": "Bader charges", "method": {"name": "r²SCAN, with Bader's analysis of the density", "program": "our DFT code", "known_error": "In our tests on over 100 crystals, our DFT code's and VASP's mean charges of an element differed by 0.01 e in the median, and by about 0.3 e at most, in perchlorates, where our DFT code's match a calculation with all the electrons."}, "notes": ["Sites are numbered by element in the order of the structure's list, and are given only where an element's atoms differ by 0.05 e or more.", "A Bader charge is not an oxidation state: in a salt it's usually smaller, and in an alloy it also counts how the atoms share the space.", "Our own script averages the atoms' charges, and gives any maximum of the density on a bond between two like atoms of a non-metal or metalloid to those atoms.", "Electrons between the atoms, as in an electride, count as an atom's unless the density has a maximum there.", "The remaining notes are on the crystal's structure and ground state.", "r²SCAN can give a metal moments that are too large, or that the real one lacks, and can choose the wrong order."], "structure": {"cell": {"a": 8.651, "b": 4.078, "c": 5.019, "beta": 125.85}, "sites": [["Fe", "2a", 0, 0, 0], ["Fe", "4i", 0.3284, 0, 0.1534], ["Fe", "4i", 0.3388, 0, 0.6638], ["Ga", "2c", 0, 0, 0.5]], "relaxed_in": "r²SCAN", "starting_structure": "a guess, made by putting other elements into another crystal's structure, and relaxing or resizing it with learned potentials"}, "values": {"mean_charges_e": {"Fe": 0.01, "Ga": -0.07}, "charges_of_unlike_sites_e": {"Fe1": 0.04, "Fe2": -0.01, "Fe3": 0.03}, "mean_basin_volumes_Å3": {"Fe": 11.8, "Ga": 12.9}}, "ground_state": {"method": "r²SCAN", "program": "our DFT code", "energy_above_hull_meV_per_atom": 0, "magnetic_order": "ferromagnetic"}, "run_times": {"this_property": ["Our DFT code, r²SCAN single point with Bader charges (6 atoms, 1,152 k-points, spin-polarised): 40 s on 16 vCPUs (AMD EPYC)."]}}